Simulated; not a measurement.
{"film": "amorphous Ga–Zn oxide (Ga:Zn = 5:1)", "defect": "one H in an oxygen vacancy", "series": "Single H atoms in oxygen vacancies in amorphous Ga–Zn oxide (Ga:Zn = 5:1), from site to site", "method": "Plane-wave PAW DFT in our DFT code, at the one k-point (¼, ¼, ¼) and at the film's own fixed lattice. r²SCAN found the structures, with the middle of a smooth cutoff at 330 eV in the searches and then at 540 eV. HSE06, DD-PBE0 and HISS are single points at those structures, at 510 eV. DD-PBE0 has 1/ε∞ = 0.309 of exact exchange, by the film's calculated ε∞, and HISS is a double range-separated hybrid. An even number of electrons was relaxed without spin, and then tested for a lower magnetic state in r²SCAN, but in the hybrids only at saddles with a narrow gap. \"HSE06, relaxed\" is no single point, but has each structure converged again in HSE06. At each charge DFT relaxed starting structures about the site, and for a full shell that stayed there a learned potential proposed more. The lowest form at the site was taken, which needn't be the lowest in the cell. Where hops were searched, it then settled, step by step, into any lower minimum that it reaches with its electrons kept, either over less than 0.2 eV or, if that minimum is no hop away, by a way no higher than its lowest hop. Values are for the settled form unless they say otherwise. Only forms with the H on metal were searched, and a hydroxyl beside trapped electrons may lie lower. Further electrons count as the defect's if a metal within 4.2 Å of the H has a good share of them, so their trap may be a new bond beside it. Some starts at −1 moved metals or an O by 1 to 3 Å to make room for one, and how fast such a form arises is unknown. The learned potential followed up only the first round of those starts, and only where that gave a new or lower form. A hop moves an O or H by over 1.5 Å to another site, or changes what an H is bonded to. It keeps any trapped electrons at every minimum and saddle on its way, and in r²SCAN has a barrier back of at least 0.15 eV. Its barrier is r²SCAN's highest saddle over the start, with no zero-point energy or correction for images. Where it has several, those within 0.1 eV of that one were tested too, and some lower ones, as where its prefactor is large. Its rate adds the waiting time over any of them that lengthens the wait by a quarter or more in some method. An untested one may still be the slowest. A rate is along that one way, and counts no time in any minimum but the start. A hop's end may fall further. A single hop may be undone, so these aren't the activation energies of diffusion. Climbing-image nudged elastic bands (NEBs) ran towards the likeliest neighbouring minima. A saddle was sought at each hump, and any that converged was relaxed down both sides, until saddles, or NEBs with no hump, joined the two ends, or a few rounds had run. The lowest hops found are given, with each sort of end in turn. Rates are from harmonic transition-state theory with quantum modes and no thermal expansion, times Skodje and Truhlar's tunnelling factor for a parabolic barrier. A prefactor is one saddle's rate divided by exp(−barrier/kT), so it includes the zero-point energy, which the barrier leaves out. Every method's rate has r²SCAN's prefactor, in which any other mode within 15 cm⁻¹ of zero counts as 15. The modes are the whole cell's, at the lower cutoff. Structures and charges are r²SCAN's. In, Ga and Zn count as bonded to O within 2.65, 2.35 and 2.5 Å, and to H within 2.45, 2.2 and 2.25. A bond to O is broken or made if it passes that by 0.15 Å on both sides. Coordinates are in Å from the O, the vacant site, the H or the middle of two H.", "film's_making": "The film is modelled by 8 cubic, periodic and stoichiometric cells of 174 atoms, with no surface and no hydrogen of their own. A learned potential cooled each from a melt, at 10 K/ps from 1,900 to 700 K, at no pressure. r²SCAN relaxed the cells to zero pressure, though a cube keeps a shear stress of about 1 GPa, and aged them: it put a vacancy (neutral, and +2) or a proton at each O, or a hydride beside each metal atom, relaxed, undid that and relaxed again, and kept any form that was over 0.04 eV lower with no O–O or metal–metal bond. A wider search can still find lower ones. A sputtered or ALD film isn't made so, and its structure may differ.", "known_errors": "At 34 sites r²SCAN's search was repeated with twice the effort and another seed. Of their 50 lowest barriers, 37 stayed within 0.05 eV. The rest moved by a median of 24%, and three several-fold, mostly as the defect began in another form. At the full cutoff and with opposite finite differences, 12 hops' r²SCAN prefactors moved by 0.08 of a decade (root mean square; 20%), but the harmonic approximation itself wasn't tested. Converged again in cells eight times as large, in r²SCAN at the lower cutoff, 61 barriers moved by 0.10 eV (root mean square; 12% of their mean), and most where the defect rearranges the film widely. Nine more had saddles whose filled level lay over r²SCAN's conduction edge or within 0.3 eV of it, and at least four of those ionised. Even with their electrons kept at the defect, the nine fell by 25% on average (17% in HSE06 at those structures), and two by over 75%. At the same structures, 31 r²SCAN barriers differed in VASP by 0.05 eV (root mean square; 6%). Against the RPA at the same structures, 36 barriers of defects with H were on average 12% lower in r²SCAN, and 7 to 8% in HSE06 and DD-PBE0, while HISS's scattered by 12%. For 24 of bare vacancies, the root mean square difference was 5% in HSE06 and DD-PBE0, 10% in r²SCAN and 14% in HISS.", "lab_check": "We found no measured barrier or rate that is known to be this defect's, so these values are unchecked. Models of films' anneals and transistors' drift that were built on like calculations have missed their tests against measurements.", "cell": {"atoms": "Ga60 Zn12 O102", "side_Å": 12.78, "film's_density_g/cm³": 5.2}, "site": "cell 6, site 141 (Ga2Zn), an O that was chosen at random, apart from its cell's others", "charges": [{"charge": "+1", "start": {"vacant_O_site_in_the_perfect_film": {"its_metals_(and_how_many_O_each_has)": "Ga at 1.81 Å (4 O), Ga at 1.84 Å (4 O), Zn at 2.08 Å (5 O)", "Bader_charge_e": -1.32, "electron's_potential_energy_over_the_mean_at_O_eV": 0.04}, "hydrogen_is": "H on metal", "hydrogen": [{"nearest_O_Å": 2.536, "its_metals": "Ga at 1.56 Å (3 O), Zn at 2.11 Å (4 O)", "Bader_charge_e": -0.41}]}, "search": "36 relaxations at neighbouring places, 28 NEBs and 39 saddles", "hops": [{"hop": "from H on metal to a hydroxyl", "saddles_on_the_way": 3, "H_moves_Å": [2.67], "film's_change": {"furthest_move": "Ga by 1.41 Å", "move_over_0.5_Å": "2 Ga, 1 Zn and 1 O", "bonds_broken": "4 Ga–O", "bonds_made": "1 Ga–O and 2 Zn–O"}, "saddle": {"its_unstable_mode_moves_most": "H", "hydrogen": [{"nearest_O_Å": 1.382, "next_O_Å": 2.73, "between_those_O_Å": 2.55, "nearest_O's_metals": "Ga at 1.84 Å (4 O), Zn at 1.88 Å (4 O)", "its_metals": "Ga at 1.84 Å (3 O), Ga at 1.85 Å (3 O)", "Bader_charge_e": -0.06}], "atoms_within_3.5_Å_of_the_moving_H_xyz": "H 0.00 0.00 0.00; O 1.20 -0.68 -0.13; Ga -1.46 1.13 -0.04; Ga -0.69 -1.16 1.26; Zn 2.17 0.90 0.16; Ga 0.65 -2.04 -1.24; O -0.32 -2.70 0.25; O -0.73 -1.39 -2.31; O 0.03 -0.56 2.81; O -1.58 1.55 -1.86; O 1.39 2.39 -0.88; Ga -0.57 0.35 -2.89; O 1.23 0.59 -2.87; O -3.13 0.55 0.56; O -1.76 2.66 0.94; O -2.44 -1.68 1.62", "imaginary_wavenumber_cm⁻¹": 1113}, "end": {"hydrogen_is": "a hydroxyl", "hydrogen": [{"nearest_O_Å": 1.015, "next_O_Å": 1.55, "between_those_O_Å": 2.54, "nearest_O's_metals": "Ga at 1.87 Å (4 O), Zn at 1.96 Å (4 O)", "Bader_charge_e": 0.62}], "trapped_electrons": {"of_the_highest_filled_level": "Ga with 3 O has 17% (and gains 0.63 e), Ga with 3 O has 16% (and gains 0.61 e)", "closest_of_those_metals": "Ga–Ga at 2.43 Å, against 3.05 in the perfect film"}}, "end_over_the_start_eV": {"r²SCAN": -0.23, "HSE06": -0.34, "DD-PBE0": -0.29, "HISS": -0.21, "HSE06, relaxed": -0.34}, "barrier_eV": {"r²SCAN": 1.26, "HSE06": 1.22, "DD-PBE0": 1.29, "HISS": 1.42, "HSE06, relaxed": 1.22}, "barrier's_range_across_methods": {"eV": 0.2, "percent_of_their_mean": 16}, "zero-point_change_eV": -0.06, "rates": {"100 °C": {"prefactor_THz": 72.0, "log10_of_the_rate_per_second": {"r²SCAN": -3.1, "HSE06": -2.6, "DD-PBE0": -3.5, "HISS": -5.4, "HSE06, relaxed": -2.7}, "range_in_decades": 2.7, "H's_rate_over_D's": 3.0}, "250 °C": {"prefactor_THz": 31.0, "log10_of_the_rate_per_second": {"r²SCAN": 1.4, "HSE06": 1.7, "DD-PBE0": 1.1, "HISS": -0.2, "HSE06, relaxed": 1.7}, "range_in_decades": 1.9, "H's_rate_over_D's": 2.1}, "400 °C": {"prefactor_THz": 21.0, "log10_of_the_rate_per_second": {"r²SCAN": 3.9, "HSE06": 4.2, "DD-PBE0": 3.7, "HISS": 2.7, "HSE06, relaxed": 4.2}, "range_in_decades": 1.5, "H's_rate_over_D's": 1.8}}}, {"hop": "from H on metal to a hydroxyl", "saddles_on_the_way": 4, "H_moves_Å": [1.78], "film's_change": {"furthest_move": "Ga by 1.62 Å", "move_over_0.5_Å": "3 Ga, 1 Zn and 7 O", "bonds_broken": "7 Ga–O and 1 Zn–O", "bonds_made": "5 Ga–O and 1 Zn–O"}, "saddle": {"its_unstable_mode_moves_most": "H", "hydrogen": [{"nearest_O_Å": 1.347, "next_O_Å": 2.68, "between_those_O_Å": 2.68, "nearest_O's_metals": "Ga at 1.85 Å (4 O), Ga at 1.92 Å (5 O)", "its_metals": "Ga at 1.87 Å (3 O)", "Bader_charge_e": 0.15}], "atoms_within_3.5_Å_of_the_moving_H_xyz": "H 0.00 0.00 0.00; O -0.69 1.16 -0.07; Ga 0.22 -1.78 0.53; Ga -1.94 0.18 -1.15; O -2.56 -0.72 0.32; O -0.76 0.49 -2.64; O 0.94 -1.68 2.24; Ga -0.72 2.91 -0.66; O 2.42 1.28 -1.52; Ga -2.53 0.15 1.90; Zn 3.20 -0.18 -0.51; O -1.15 0.31 3.12; O -1.34 -2.90 0.98; O 1.85 2.50 1.39"}, "end": {"hydrogen_is": "a hydroxyl", "hydrogen": [{"nearest_O_Å": 0.972, "next_O_Å": 2.61, "between_those_O_Å": 3.36, "nearest_O's_metals": "Ga at 1.86 Å (4 O), Ga at 2.00 Å (5 O)", "Bader_charge_e": 0.59}], "trapped_electrons": {"of_the_highest_filled_level": "Ga with 3 O has 38% (and gains 1.05 e)"}}, "end_over_the_start_eV": {"r²SCAN": 0.51, "HSE06": 0.44, "DD-PBE0": 0.46, "HISS": 0.56, "HSE06, relaxed": 0.43}, "barrier_eV": {"r²SCAN": 1.26, "HSE06": 1.29, "DD-PBE0": 1.37, "HISS": 1.55, "HSE06, relaxed": 1.28}, "barrier's_range_across_methods": {"eV": 0.29, "percent_of_their_mean": 21}, "notes": ["It has no rates, as the start or the saddle has another imaginary mode, or the saddle none."]}, {"hop": "H moves among the metals", "saddles_on_the_way": 4, "H_moves_Å": [3.5], "film's_change": {"furthest_move": "Ga by 1.40 Å", "move_over_0.5_Å": "2 Ga and 3 O", "bonds_broken": "4 Ga–O", "bonds_made": "3 Ga–O"}, "saddle": {"its_unstable_mode_moves_most": "H", "hydrogen": [{"nearest_O_Å": 2.206, "its_metals": "Ga at 1.58 Å (4 O), Zn at 2.20 Å (3 O)", "Bader_charge_e": -0.44}], "atoms_within_3.5_Å_of_the_moving_H_xyz": "H 0.00 0.00 0.00; Ga -1.35 -0.74 0.35; Zn 0.59 0.03 2.12; O 1.07 0.28 -1.91; O -1.28 0.39 1.90; Ga 2.17 -0.59 -0.66; O 2.21 -0.06 1.09; O -1.27 -1.65 -1.37; Ga -0.27 -0.79 -2.68; O -0.75 -2.48 1.13; Zn 1.18 2.16 -1.42; O 1.65 -2.38 -0.70; O 1.73 2.62 0.52; O -3.24 -0.86 0.22; Ga 0.93 -3.24 0.78", "imaginary_wavenumber_cm⁻¹": 161}, "end": {"hydrogen_is": "H on metal", "hydrogen": [{"nearest_O_Å": 2.282, "its_metals": "Ga at 1.69 Å (4 O), Zn at 1.76 Å (3 O)", "Bader_charge_e": -0.5}]}, "end_over_the_start_eV": {"r²SCAN": 1.33, "HSE06": 1.28, "DD-PBE0": 1.25, "HISS": 1.32, "HSE06, relaxed": 1.27}, "barrier_eV": {"r²SCAN": 1.6, "HSE06": 1.54, "DD-PBE0": 1.5, "HISS": 1.52, "HSE06, relaxed": 1.54}, "barrier's_range_across_methods": {"eV": 0.1, "percent_of_their_mean": 7}, "zero-point_change_eV": 0.04, "rates": {"100 °C": {"prefactor_THz": 1.1, "log10_of_the_rate_per_second": {"r²SCAN": -9.6, "HSE06": -8.8, "DD-PBE0": -8.2, "HISS": -8.5, "HSE06, relaxed": -8.8}, "range_in_decades": 1.4, "H's_rate_over_D's": 1.1}, "250 °C": {"prefactor_THz": 1.4, "log10_of_the_rate_per_second": {"r²SCAN": -3.3, "HSE06": -2.7, "DD-PBE0": -2.3, "HISS": -2.5, "HSE06, relaxed": -2.7}, "range_in_decades": 1.0, "H's_rate_over_D's": 1.1}, "400 °C": {"prefactor_THz": 1.5, "log10_of_the_rate_per_second": {"r²SCAN": 0.2, "HSE06": 0.6, "DD-PBE0": 1.0, "HISS": 0.8, "HSE06, relaxed": 0.6}, "range_in_decades": 0.8, "H's_rate_over_D's": 1.1}}}]}], "note_on_the_runs": "A run of rough relaxations has up to four, with the time of all and the steps of the longest.", "run_times": ["rough r²SCAN relaxations of a search, in our DFT code, 9 runs (174 atoms): 426 to 1,615 s each on 4 vCPUs (AMD EPYC, Intel Xeon).", "rough r²SCAN bands, with their saddles and descents, in our DFT code, 17 runs (174 atoms): 502 to 6,614 s each on 4 vCPUs (AMD EPYC, Intel Xeon).", "rough r²SCAN bands, with their saddles and descents, in our DFT code, 11 runs (174 atoms): 214 to 2,167 s each on 8 vCPUs (AMD EPYC, Intel Xeon).", "r²SCAN saddle search and single point, in our DFT code, 3 runs (174 atoms): 295 to 630 s each on 8 vCPUs (AMD EPYC, Intel Xeon).", "single points in HSE06, DD-PBE0, HISS, with the search for lower states, in our DFT code, 6 runs (174 atoms): 39 to 61 s each on one H100.", "HSE06 saddle search and single point, in our DFT code, 3 runs (174 atoms): 26 to 37 s each on one H100.", "r²SCAN relaxation and single point, in our DFT code, 3 runs (174 atoms): 266 to 524 s each on 8 vCPUs (AMD EPYC, Intel Xeon).", "HSE06 relaxation and single point, in our DFT code, 3 runs (174 atoms): 22 to 34 s each on one H100.", "the whole cell's rough r²SCAN force constants, by finite differences, in our DFT code, 4 runs (174 atoms): 177 to 221 s each on one H100."]}